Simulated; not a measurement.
{"series": "Wet etching by HF with H₃O⁺, with 3 further water molecules: Si–N(SiH₃)₂, with NH₂ or F on the centre", "what_changes": "the number of F groups on the centre", "about": "These values are gathered from the members' own records, and the series may have further members that aren't given here. A pair of members is compared in the methods that have both. The methods disagree on it if two put it in opposite orders, each by more than any stated margin, and it's otherwise too close to tell if one is within that margin. Signs are counted likewise. A percentage is null where the mean size is within the margin. Agreement between methods doesn't show that they're right.", "quantities": [{"quantity": "the free-energy barrier at 25 °C, in kJ/mol, as the largest rise from the separate reactants, their complex or an intermediate", "methods_and_checks": ["Each cluster is a free molecule, whose name gives the bond that breaks after a dash, or as atoms 1 and 2 of its SMILES, and one step's rate isn't a film's etch rate. The functionals' values are def2-TZVPD single points by PySCF 2.15.1, in SMD water unless another continuum is named, on B3LYP-D4's structures, which a learned potential proposed, and with B3LYP-D4's vibrations. Any CCSD(T) is Psi4 1.11's DLPNO, with MP2's correction to the basis limit and ωB97M-V's solvation. The separate reactants are the cluster alone, and the etchant with its waters, each at 1 mol/L but for water, which is pure. Every method's barrier is along the path whose top is the lowest found by ωB97M-V, though it may start from a minimum beside that path, and every method's highest free energy is on that same path, which needn't be the lowest by the other methods. These calculations missed their check against measurements. ωB97M-V's barriers are 13 kJ/mol (17%) off on average for molecules in water, and order 49 of 53 clearly different pairs rightly, but its differences are about as far off as the measured ones are large. Against films' etch rates it's 27 kJ/mol (30%) off for Si, Ge and their compounds, and 44 (54%) too low for metals' oxides. It orders only 24 of 35 clear pairs of films rightly, and wrongly makes nitride faster than silica in dilute HF, and Ge slower than Si in H₂O₂.", "The etchant's parts start together, and the cost of bringing them together from a dilute bath is left out."]}, {"quantity": "the path's highest free energy above the separate reactants at 25 °C, in kJ/mol", "methods_and_checks": ["Each cluster is a free molecule, whose name gives the bond that breaks after a dash, or as atoms 1 and 2 of its SMILES, and one step's rate isn't a film's etch rate. The functionals' values are def2-TZVPD single points by PySCF 2.15.1, in SMD water unless another continuum is named, on B3LYP-D4's structures, which a learned potential proposed, and with B3LYP-D4's vibrations. Any CCSD(T) is Psi4 1.11's DLPNO, with MP2's correction to the basis limit and ωB97M-V's solvation. The separate reactants are the cluster alone, and the etchant with its waters, each at 1 mol/L but for water, which is pure. Every method's barrier is along the path whose top is the lowest found by ωB97M-V, though it may start from a minimum beside that path, and every method's highest free energy is on that same path, which needn't be the lowest by the other methods. These calculations missed their check against measurements. ωB97M-V's barriers are 13 kJ/mol (17%) off on average for molecules in water, and order 49 of 53 clearly different pairs rightly, but its differences are about as far off as the measured ones are large. Against films' etch rates it's 27 kJ/mol (30%) off for Si, Ge and their compounds, and 44 (54%) too low for metals' oxides. It orders only 24 of 35 clear pairs of films rightly, and wrongly makes nitride faster than silica in dilute HF, and Ge slower than Si in H₂O₂.", "The etchant's parts start together, and the cost of bringing them together from a dilute bath is left out."], "members": [{"member": "Si(NH₂)₃–N(SiH₃)₂", "ωB97M-V": -21.7, "PBE0-D3(BJ)": -22.2, "r²SCAN-D4": -19.3, "LC-ωPBE-D3(BJ)": -26.6, "CCSD(T)": -19.6, "ωB97M-V in C-PCM": -24.9}, {"member": "Si(NH₂)F₂–N(SiH₃)₂", "ωB97M-V": 18.4, "PBE0-D3(BJ)": 18.9, "r²SCAN-D4": 18.8, "LC-ωPBE-D3(BJ)": 20.6, "ωB97M-V in C-PCM": 15.0}, {"member": "SiF₃–N(SiH₃)₂", "ωB97M-V": 44.9, "PBE0-D3(BJ)": 53.9, "r²SCAN-D4": 47.1, "LC-ωPBE-D3(BJ)": 50.5, "CCSD(T)": 53.8, "ωB97M-V in C-PCM": 63.2}], "agreement": {"margin": 4.0, "all methods": {"on_each_member's_sign": {"agree": 3, "disagree": 0}, "on_each_pair's_order": {"agree": 3, "disagree": 0}}, "PBE0-D3(BJ) against ωB97M-V": {"on_each_member's_sign": {"agree": 3, "disagree": 0}, "on_each_pair's_order": {"agree": 3, "disagree": 0}, "mean_difference": 3.0, "mean_absolute_difference_as_percent_of_the_mean_size": 11.8, "mean_absolute_difference_in_changes_between_members_as_percent_of_their_mean_size": 14.3}, "r²SCAN-D4 against ωB97M-V": {"on_each_member's_sign": {"agree": 3, "disagree": 0}, "on_each_pair's_order": {"agree": 3, "disagree": 0}, "mean_difference": 1.67, "mean_absolute_difference_as_percent_of_the_mean_size": 5.9, "mean_absolute_difference_in_changes_between_members_as_percent_of_their_mean_size": 3.0}, "LC-ωPBE-D3(BJ) against ωB97M-V": {"on_each_member's_sign": {"agree": 3, "disagree": 0}, "on_each_pair's_order": {"agree": 3, "disagree": 0}, "mean_difference": 0.967, "mean_absolute_difference_as_percent_of_the_mean_size": 14.9, "mean_absolute_difference_in_changes_between_members_as_percent_of_their_mean_size": 15.8}, "ωB97M-V in C-PCM against ωB97M-V": {"on_each_member's_sign": {"agree": 3, "disagree": 0}, "on_each_pair's_order": {"agree": 3, "disagree": 0}, "mean_difference": 3.9, "mean_absolute_difference_as_percent_of_the_mean_size": 29.3, "mean_absolute_difference_in_changes_between_members_as_percent_of_their_mean_size": 32.6}, "CCSD(T) against ωB97M-V": {"on_each_member's_sign": {"agree": 2, "disagree": 0}, "on_each_pair's_order": {"agree": 1, "disagree": 0}, "mean_difference": 5.5, "mean_absolute_difference_as_percent_of_the_mean_size": 16.5, "mean_absolute_difference_in_changes_between_members_as_percent_of_their_mean_size": 10.2}}}]}